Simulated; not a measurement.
{"reaction": "MoOCl4 + BH3 → MoH(BH2O)Cl4", "what": "Addition in the gas: the B–H bond of BH3 adds across Mo=O, with H going to Mo.", "about": "One reaction of two uncharged molecules in the gas. The first is a precursor for atomic layer or chemical vapour deposition, a fragment of one or the product of its earlier exchanges, and the other a co-reactant, etchant, by-product or radical that it may meet. Such reactions run where doses overlap, and are only analogues of those on a surface. The reaction was listed by rule, so the same pair may react faster in another way, and its molecules may never have been made. Each is taken as a monomer, though some, such as BH3 and many of Al's, dimerise. Formulas show which atoms are joined, and no multiple bonds.", "method": {"program": "PySCF 2.15.1, in Gaussian basis sets with density fitting. Elements beyond Kr have scalar-relativistic core potentials, and lighter ones no relativity.", "search": "The learned potential OrbMol-v2 searched each molecule's shapes, conformers and spins. It sought the path from random guesses with the bonds half made, and by drawing the free molecules together, and followed each saddle down on both sides. Isomers of one complex are taken to interconvert freely.", "structures": "The lowest few forms of each molecule and the lowest path's saddles were relaxed in ωB97X-D3(BJ), in def2-TZVP with def2-SVP on C and H. So were that path's intermediates, and the reactants' complex and the deepest one where the potential binds them by over 34 kJ/mol, in one whole spin. That functional also gave the harmonic vibrations (by finite differences), the dipoles, the Mayer bond orders and the Hirshfeld charges, whose free atoms are spherical, spin-restricted Hartree–Fock ones.", "energies": "Single points on those structures in def2-TZVPD, with no counterpoise correction. ωB97M-V is the main method, and each molecule has the spin that is lowest in it. Open shells are unrestricted, and so is a singlet saddle, pair's complex or molecule with a partly filled d shell, where ωB97X-D3(BJ) finds that lower. Those states were tested for stability only in that functional, from which the others start. The d⁰ molecules of Cr, Ru and Os were tested too, unless a doubt says otherwise, but are taken as open shells only where all four functionals prefer that by 8 kJ/mol or more, since exact exchange favours it. Other singlet molecules are restricted and untested. r²SCAN has no exact exchange, and usually puts barriers too low. Spin–orbit coupling is left out, but for the levels of free O, OH and halogen atoms, which are from separate first-order PBE0 runs in our DFT code.", "CCSD(T)": "On restricted Hartree–Fock orbitals with a frozen core, in def2-TZVPP, plus MP2's change on going to def2-QZVPP. It isn't extrapolated to a complete basis. Transition metals' outer s and p shells, and the d shells of Ga to Br and In to I, are correlated in these valence bases with no counterpoise correction, which overbinds their saddles and complexes (by up to 26 kJ/mol, or 39%, in a few tests in MP2).", "thermal_terms": "Ideal gases at 1 bar, of rigid rotors with unscaled harmonic vibrations, each in one conformer. The entropy of modes under about 100 cm⁻¹ is damped by Grimme's formula. All the methods share these terms.", "rates": "Transition-state theory from the free reactants over each saddle, with Eckart's tunnelling. That is in series with their meeting, as hard spheres 5 Å across, and with the products' parting, by detailed balance with such a meeting (or for a single product, with its falling apart at kT/h). They're forward rates, in the limit of high pressure, with any complex in a steady state. An error of 10 kJ/mol changes one eightfold at 300 °C. The shared entropies' error can be tenfold too, and isn't in the spread."}, "known_errors": ["Against measurements on small molecules, ωB97M-V missed three of our five marks. Its reaction enthalpies are off by 7 kJ/mol on average (8%) in 27 cases with no transition metal, which passed, and by 20 (24%) in 14 with one, which missed. Its 16 rates of abstraction are off threefold on average, which passed. Its 12 other rates are off twentyfold, and their changes between like cases by 106%, which missed. The worst are its only two of transition metals: Ti(NMe2)4 with NH3 is ten million times too slow, for no known reason, and Fe(CO)4 with H2, which changes spin, 20,000 times too fast. Its 20 activation energies are off by 7 kJ/mol (42%), which missed. In that order CCSD(T), which lacks that Ti case, is off by 6%, 16%, elevenfold, eightfold and 21%. Four more cases have no calculated rate. Nearly all the rates are of silanes and germanes, and none is of Mo, W, Ru, Rh or Ir, nor of an exchange between centres, a silylation, an addition to an oxo or a transfer of O.", "In 47 random cases with a rate, most of them small, a separate search from other random starts gave one over ten times higher in 1 (2%), by 300,000 times, and over ten times lower in 2.", "DFT refines only the potential's lowest saddle for a stage, unless that fails. "], "molecules": {"MoOCl4": {"spin": "singlet", "charges_e": ["Mo +0.82"], "dipole_D": 0.01, "symmetry_number": 4}, "BH3": {"spin": "singlet", "reacting_bonds": ["B–H 1.20 Å, order 0.98"], "charges_e": ["B +0.18"], "dipole_D": 0.0, "symmetry_number": 6}, "MoH(BH2O)Cl4": {"spin": "singlet", "reacting_bonds": ["Mo–H 1.62 Å, order 0.84", "B–O 1.35 Å, order 1.10"], "charges_e": ["Mo +0.73", "B +0.22"], "dipole_D": 2.2, "symmetry_number": 1}}, "the_parted_bond_in_the_product": "B–H 4.32 Å, order 0.00", "reaction_enthalpy_at_298_K_kJ_mol": {"ωB97M-V": -36.2, "PW6B95-D3(BJ)": -41.6, "PBE0-D3(BJ)": -42.1, "r²SCAN-D4": -30.3, "CCSD(T)": -20.0, "range": "22.1 kJ/mol, 65% of their mean size", "signs": "agree"}, "of_which_zero_point_kJ_mol": 11.4, "reaction_entropy_at_298_K_J_mol_K": -117.1, "ωB97M-V_reaction_free_energy_at_1_bar_kJ_mol": {"100 °C": 8.1, "200 °C": 20.6, "300 °C": 33.1, "400 °C": 45.4}, "paths": [{"whole_spin": "singlet", "tries": 192, "path": "The lowest found. A lower one may exist.", "stages": [{"saddle_between": "the reactants' complex and an intermediate with both the old and the new bonds, by descents in DFT", "imaginary_mode_cm-1": "138i", "enthalpy_over_the_free_reactants_at_298_K_kJ_mol": {"ωB97M-V": 11.7, "PW6B95-D3(BJ)": 0.7, "PBE0-D3(BJ)": -1.0, "r²SCAN-D4": -5.1, "CCSD(T)": 12.2, "range": "17.3 kJ/mol, of values near zero", "signs": "differ"}, "of_which_zero_point_kJ_mol": 9.7, "entropy_at_298_K_J_mol_K": -133.5, "parting": ["B–H 1.21 Å, order 0.89"], "forming": ["Mo–H 2.76 Å, order 0.09", "B–O 1.88 Å, order 0.32"], "charge_on_the_first_reactants_atoms_e": 0.19, "structure_Å": "Mo 0.00 0.00 0.00; Cl 0.66 1.80 1.21; Cl 1.89 -0.98 0.81; Cl -0.26 -1.95 -1.14; Cl 0.05 1.17 -1.88; O -1.54 -0.02 0.64; B -1.71 -0.98 2.24; H -0.56 -1.34 2.35; H -2.50 -1.79 1.85; H -2.06 -0.07 2.93"}, {"no_saddle_in_DFT": "The potential has one between an intermediate with both the old and the new bonds and the product. DFT converged one from it, but its descents didn't reach those minima.", "electronic_energy_of_the_potentials_saddle_over_the_free_reactants_kJ_mol": {"ωB97M-V": -14.1, "PW6B95-D3(BJ)": -20.1, "PBE0-D3(BJ)": -21.8, "r²SCAN-D4": -15.3, "range": "7.7 kJ/mol, 43% of their mean size", "signs": "agree"}}], "lowest_complexes_found": [{"what": "the reactants' complex", "enthalpy_over_the_free_reactants_at_298_K_kJ_mol": {"ωB97M-V": -36.9, "PW6B95-D3(BJ)": -45.0, "PBE0-D3(BJ)": -51.7, "r²SCAN-D4": -42.7, "range": "14.8 kJ/mol, 34% of their mean size", "signs": "agree"}, "entropy_at_298_K_J_mol_K": -142.1, "parting": ["B–H 1.32 Å, order 0.46"], "forming": ["Mo–H 1.81 Å, order 0.46", "B–O 2.98 Å, order 0.00"], "other_bonds_between_the_two": ["Mo–B 2.69 Å, order 0.21", "Cl–B 1.86 Å, order 0.82"], "charge_on_the_first_reactants_atoms_e": 0.12}, {"what": "an intermediate with both the old and the new bonds", "enthalpy_over_the_free_reactants_at_298_K_kJ_mol": {"ωB97M-V": -27.6, "PW6B95-D3(BJ)": -49.1, "PBE0-D3(BJ)": -51.6, "r²SCAN-D4": -58.1, "range": "30.5 kJ/mol, 65% of their mean size", "signs": "agree"}, "entropy_at_298_K_J_mol_K": -152.2, "parting": ["B–H 1.33 Å, order 0.55"], "forming": ["Mo–H 1.90 Å, order 0.40", "B–O 1.51 Å, order 0.68"], "other_bonds_between_the_two": ["Mo–B 2.42 Å, order 0.28"], "charge_on_the_first_reactants_atoms_e": 0.14}]}], "rates": {"°C": [100, 200, 300, 400], "log10_rate_constant_cm3_per_molecule_and_s": {"ωB97M-V": [-15.1, -14.6, -14.3, -14.0], "PW6B95-D3(BJ)": [-13.5, -13.4, -13.3, -13.2], "PBE0-D3(BJ)": [-13.3, -13.2, -13.1, -13.0], "r²SCAN-D4": [-12.7, -12.8, -12.7, -12.7], "CCSD(T)": [-15.2, -14.7, -14.3, -14.1], "range": [2.5, 1.9, 1.6, 1.4]}, "ωB97M-V_log10_chance_per_collision": [-5.9, -5.4, -5.2, -4.9], "ωB97M-V_limited_at_300_°C_by": "a saddle", "ωB97M-V_tunnelling_factor_at_the_highest_saddle": [1.0, 1.0, 1.0, 1.0]}, "doubts": ["A single product has to lose its energy in collisions, so at a reactor's low pressure the rate can be far lower, or the product may fall apart in another way.", "Some of these results are doubtful; see the notes after them."], "notes_on_the_results": {"doubts": ["In ωB97X-D3(BJ) MoH(BH2O)Cl4 has a singlet form at least 57 kJ/mol lower, in which a new Cl–H bond has formed and a ligand has left the Mo, so it may not last.", "A stage of the singlet path has no saddle in DFT, and its rate takes that stage to be no bottleneck."]}, "run_times": ["search over shapes, conformers and spins, with the learned potential OrbMol-v2, 3 runs (4 to 10 atoms): 12 to 70 s each on 4 vCPUs (AMD EPYC).", "ωB97X-D3(BJ) relaxations and vibrations, and single points in four functionals, in PySCF, 2 runs (6 to 10 atoms): 326 to 1,600 s each on 8 vCPUs (AMD EPYC).", "ωB97X-D3(BJ) relaxations and vibrations, and single points in four functionals, in PySCF (4 atoms): 14 s on 4 vCPUs (AMD EPYC).", "search for a reaction's path, with the learned potential OrbMol-v2, 2 runs (10 atoms): 177 to 305 s each on 16 vCPUs (AMD EPYC).", "ωB97X-D3(BJ) saddle search and vibrations, and single points in four functionals, in PySCF, 2 runs (10 atoms): 1,932 to 15,973 s each on 8 vCPUs (AMD EPYC).", "ωB97X-D3(BJ) relaxation of a complex, its vibrations, and single points in four functionals, in PySCF, 2 runs (10 atoms): 717 to 809 s each on 8 vCPUs (AMD EPYC).", "CCSD(T) in a triple-zeta basis, and MP2 in that and a quadruple-zeta one, in PySCF, 2 runs (10 atoms): 1,761 to 2,853 s each on 16 vCPUs (AMD EPYC, Intel Xeon).", "CCSD(T) in a triple-zeta basis, and MP2 in that and a quadruple-zeta one, in PySCF (6 atoms): 504 s on 8 vCPUs (AMD EPYC).", "CCSD(T) in a triple-zeta basis, and MP2 in that and a quadruple-zeta one, in PySCF (4 atoms): 5 s on 4 vCPUs (AMD EPYC)."]}